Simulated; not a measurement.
{"material": "C2/m MnPS₃(001) on Pmn2₁ Cu₂HgSiS₄(110)", "family": "junctions of semiconductors and insulators", "design": {"substrate": "Cu2HgSiS4", "film": "MnPS3", "fit": 1}, "method": "One abrupt interface between two stoichiometric slabs in vacuum, at 0 K, with the film strained to the substrate. Indices are on the axes of each space group's standard setting. Each crystal was relaxed beforehand in r²SCAN+rVV10 in VASP. The learned potential PET-MAD ranked its faces and endings, and with D3 chose the arrangement, and but for magnetic metals and some other magnets set the film's thinning and inner displacements and each slab's far face, which DFT holds as they are. r²SCAN+rVV10 in our DFT code (PAW, 480 eV, dipole correction) relaxed up to 6 Å on each side of the interface, and the same atoms of each slab alone, for up to three pairs of endings. The values are those of the pair with the highest work of separation less the cost of its two cuts, which is the potential's less what the bare slabs gain in DFT. Band edges are those of the unstrained bulk crystals in HSE06, plus any spin–orbit shift from r²SCAN in VASP, lined up by the atoms' potentials in each slab's middle, and followed to the interface along any field there.", "check_against_measurements": {"summary": "The valence offsets were compared with published measurements on 103 pairs, whatever face was measured, and the conduction offsets on 40, many of them derived from measured gaps. They were 0.91 and 0.93 eV off (root mean square). Half of the valence offsets were within 0.38 eV, but 19 missed by over 1 eV, and the worst by 3.9 eV. Sorted afterwards, those with a face that is said to be made neutral by a partly filled plane, or with a warning of a field, did no better than predicting no change, and those with a gap of over 6 eV were about 1.2 eV off. The work and the dipole are unchecked. About a fifth of the library was added after this comparison: most of its magnets, ordered alloys and semimetals, every crystal of over 24 atoms, and those with Pr, Nd or a noble gas.", "properties": {"valence offset": {"bar": "missed, with a mean error in a change of 0.92 eV, against a bar of 0.35 and 1.76 for predicting no change", "least_change_taken_as_resolved": "0.95 eV"}, "conduction offset": {"bar": "missed, with a mean error in a change of 0.70 eV, against a bar of 0.35 and 1.42 for predicting no change", "least_change_taken_as_resolved": "0.95 eV"}}}, "warnings": ["HSE06 can miss a magnet's gap by over 1 eV. It makes those of iron(III)'s and chromium(III)'s oxides too wide, and those of manganese(II)'s compounds too narrow.", "Nothing tests how far the two crystals would react in time, or whether this interface could be grown. Other faces, endings or oxygen contents can give very different values."], "substrate": {"formula": "Cu2HgSiS4", "space_group": "Pmn2_1", "lattice_lengths_A": [7.58, 6.42, 6.249], "face": "(110)", "cells_in_the_ending": 1, "outer_planes_before_relaxing": "HgS, CuS at 0.4 Å, CuS at 1.2 Å, SiS at 1.7 Å", "on_the_relaxed_bare_face": "each element's outermost atom lies at a depth of 0.0 Å for S, 0.5 Å for Hg, 1.0 Å for Cu and 1.6 Å for Si", "hse06_gap_eV": 1.64, "r2scan_rvv10_gap_without_spin_orbit_coupling_eV": 0.74, "spin_orbit_coupling_included": true, "bare_ionisation_energy_eV": 5.7, "bare_electron_affinity_eV": 4.06}, "film": {"formula": "MnPS3", "space_group": "C2/m", "lattice_lengths_A": [6.027, 10.438, 6.794], "face": "(001)", "cells_in_the_ending": 1, "outer_planes_before_relaxing": "S₃, P at 0.5 Å, Mn₂ at 1.6 Å, P at 2.7 Å", "on_the_relaxed_bare_face": "each element's outermost atom lies at a depth of 0.0 Å for S, 0.5 Å for P and 1.6 Å for Mn", "space_group_note": "The group is that without the spins. The cell was relaxed in a magnetic order of lower symmetry.", "note": "The lattice lengths are the unstrained crystal's, and the bare levels the strained film's.", "hse06_gap_eV": 2.99, "r2scan_rvv10_gap_without_spin_orbit_coupling_eV": 1.91, "spin_orbit_coupling_included": false, "bare_ionisation_energy_eV": 6.66, "bare_electron_affinity_eV": 3.67}, "fit": "2 cells of MnPS₃(001) on 1 of Cu₂HgSiS₄(110), with [100] along [001], in 62.1 Å² and 140 atoms; the film is strained by +3.7% and −4.8% in the plane and +0.6% along its normal", "values": {"valence_offset_eV": -1.18, "conduction_offset_eV": 0.17, "work_of_separation_J_per_m2": 0.24, "shortest_distance_across_A": 3.19, "interface_dipole_eV": -0.22, "alignment": "straddling (type I), with the lower conduction edge in Cu₂HgSiS₄ and the higher valence edge in Cu₂HgSiS₄"}, "standard_errors": {}, "definitions": {"valence_offset_eV": "The film's valence edge less the substrate's.", "conduction_offset_eV": "The film's conduction edge less the substrate's.", "work_of_separation_J_per_m2": "The energy to part the interface into two relaxed slabs, with the film still strained.", "shortest_distance_across_A": "The shortest distance between an atom of the substrate and one of the film.", "interface_dipole_eV": "How far joining raises the film's levels against the substrate's, from where a common vacuum level puts them."}, "search": ["the learned potential PET-MAD, with D3's dispersion, relaxed 32 placings, and has a work of separation of 0.26 J/m² for this one", "Cu₂HgSiS₄ ends, before relaxing and in one cell of its face, in HgS, CuS at 0.4 Å, CuS at 1.2 Å, SiS at 1.7 Å", "MnPS₃ ends, before relaxing and in one cell of its face, in S₃, P at 0.5 Å, Mn₂ at 1.6 Å, P at 2.7 Å", "the potential has no spin, and was given Mg in place of Mn", "in the search, magnetic MnPS₃ kept its bulk's structure throughout"], "other_endings": [], "bonding": "shortest distance across 3.19 Å (S–Hg, the film's atom first); contacts within 1.17 times their covalent radii and 0.7 Å of both atoms' shortest: none", "magnetism": ["bulk MnPS₃ is antiferromagnetic, with 4.4 µB on Mn, which came lowest from 10 collinear starts in VASP's r²SCAN before it was relaxed, though another nearly ties with it; longer and non-collinear orders weren't tried, and the real crystal's may differ", "in our DFT code's spheres, which differ from VASP's, its magnetic atoms nearest the interface have 4.3 µB on Mn, against 4.3 µB on Mn at the bare face; inside the slab they have 4.3 µB on Mn", "MnPS₃'s cells are counted as magnetic ones, and its slab's moments needn't cancel", "with spins started as in the bulk, the joined cell has 0.0 µB, and its parts 0.0"], "moments_of_the_structures_atoms_bohr_magnetons": [-0.0, -0.0, 0.0, 0.0, 0.0, 0.0, 0.0, 0.0, 0.0, 0.0, 0.0, 0.0, -0.0, -0.0, 0.0, -0.0, 0.0, 0.0, 0.0, 0.0, -0.0, -0.0, 0.0, -0.0, 0.0, 0.0, 0.0, -0.0, -0.0, 0.0, -0.0, -0.0, -0.0, 0.0, 0.0, 0.0, 0.0, -0.0, 0.0, -0.0, -0.0, 0.0, 0.0, 0.0, 0.0, -0.0, -0.0, 0.0, 0.0, 0.0, 0.0, -0.0, 0.0, -0.0, 0.0, 0.0, 0.0, -0.0, 0.0, -0.0, 0.0, 0.0, -0.0, 0.0, 0.0, -0.0, 0.0, 0.0, -0.0, 0.0, -0.0, -0.0, -0.0, 0.0, -0.0, 0.0, -0.0, -0.0, 0.0, 0.0, -0.0, 0.0, -0.0, -0.0, 4.31, -4.31, 0.0, 0.0, 0.0, -0.0, -0.0, 0.0, -0.0, -0.0, 4.31, -4.31, -0.0, 0.0, 0.0, -0.0, -0.0, 0.0, -0.0, -0.0, 4.28, -4.29, -0.0, 0.0, 0.0, -0.0, -0.0, 0.0, -0.0, -0.0, 4.31, -4.31, 0.0, 0.0, 0.0, -0.0, -0.0, 0.0, -0.0, -0.0, 4.31, -4.31, 0.0, -0.0, 0.0, -0.0, -0.0, 0.0, -0.0, -0.0, 4.29, -4.29, -0.0, -0.0, 0.0, -0.0], "structure": {"cell_A": [[6.249, 0.0, 0.0], [0.0, 9.933, 0.0], [0.0, 0.0, 56.0]], "symbols": "Hg S Cu S Cu S Si S S Si S Cu S Cu S Hg Hg S Cu S Cu S Si S S Si S Cu S Cu S Hg Hg S Cu S Cu S Si S S Si S Cu S Cu S Hg Hg S Cu S Cu S Si S S Si S Cu S Cu S Hg Hg S Cu S Cu S Si S S Si S Cu S Cu S Hg S S S P Mn Mn P S S S S S S P Mn Mn P S S S S S S P Mn Mn P S S S S S S P Mn Mn P S S S S S S P Mn Mn P S S S S S S P Mn Mn P S S S", "substrate_atoms": 80, "positions_from_the_learned_potential_A": [[0.29, 6.78, 7.23], [2.65, 6.35, 6.72], [3.24, 8.27, 7.71], [5.32, 8.93, 7.21], [0.27, 3.07, 8.51], [2.36, 3.08, 7.83], [3.09, 4.98, 8.31], [5.25, 4.91, 8.41], [2.05, 9.69, 8.92], [6.17, 9.51, 9.08], [5.31, 1.48, 9.46], [3.02, 1.75, 9.53], [2.29, 5.67, 10.21], [0.01, 5.9, 10.23], [5.7, 8.1, 10.65], [3.15, 8.06, 10.66], [0.06, 2.35, 11.68], [2.58, 2.3, 11.69], [3.13, 4.49, 11.98], [5.4, 4.72, 12.05], [0.01, 8.82, 12.73], [2.28, 8.92, 12.95], [3.1, 0.94, 13.26], [5.23, 0.81, 13.41], [2.11, 5.47, 13.77], [6.22, 5.34, 13.92], [5.4, 7.29, 14.23], [3.13, 7.4, 14.45], [2.28, 1.57, 15.13], [0.01, 1.8, 15.2], [5.7, 4.0, 15.51], [3.17, 3.95, 15.56], [0.04, 8.12, 16.51], [2.58, 8.07, 16.57], [3.13, 0.34, 16.88], [5.4, 0.57, 16.95], [0.01, 4.67, 17.63], [2.28, 4.77, 17.85], [3.1, 6.73, 18.15], [5.23, 6.6, 18.3], [2.11, 1.32, 18.67], [6.22, 1.19, 18.82], [5.4, 3.14, 19.13], [3.13, 3.25, 19.35], [2.28, 7.35, 20.03], [0.01, 7.58, 20.1], [5.7, 9.78, 20.41], [3.17, 9.74, 20.46], [0.04, 3.97, 21.41], [2.58, 3.92, 21.46], [3.13, 6.12, 21.78], [5.4, 6.35, 21.85], [0.01, 0.52, 22.53], [2.28, 0.63, 22.74], [3.1, 2.58, 23.05], [5.23, 2.45, 23.2], [2.11, 7.11, 23.57], [6.22, 6.98, 23.72], [5.4, 8.93, 24.03], [3.13, 9.03, 24.25], [2.28, 3.2, 24.93], [0.01, 3.43, 25.0], [5.7, 5.61, 25.29], [3.18, 5.57, 25.32], [0.0, 9.78, 26.34], [2.56, 9.73, 26.34], [3.12, 2.01, 26.74], [5.4, 2.24, 26.73], [6.14, 6.13, 27.47], [2.18, 6.39, 27.55], [3.02, 8.32, 27.91], [5.15, 8.12, 28.04], [2.12, 2.94, 28.59], [6.21, 2.91, 28.63], [5.48, 4.8, 29.16], [3.37, 4.79, 28.52], [2.17, 8.85, 29.79], [0.11, 9.49, 29.27], [5.76, 1.5, 30.16], [3.36, 1.09, 29.9], [1.67, 8.22, 49.28], [4.79, 0.02, 49.28], [1.74, 1.64, 49.27], [3.78, 1.64, 48.76], [3.77, 8.26, 47.65], [0.65, 9.91, 47.65], [0.65, 6.6, 46.55], [2.68, 6.6, 46.04], [2.76, 0.02, 46.03], [5.88, 8.22, 46.03], [3.73, 8.22, 42.74], [0.6, 0.02, 42.74], [3.8, 1.64, 42.74], [5.84, 1.64, 42.22], [5.83, 8.26, 41.12], [2.71, 9.91, 41.12], [2.71, 6.6, 40.01], [4.74, 6.6, 39.5], [4.82, 0.02, 39.49], [1.69, 8.22, 39.49], [5.79, 8.22, 36.21], [2.66, 0.02, 36.21], [5.86, 1.64, 36.2], [1.65, 1.64, 35.68], [1.65, 8.26, 34.58], [4.77, 9.91, 34.58], [4.77, 6.6, 33.47], [0.55, 6.6, 32.96], [0.63, 0.02, 32.95], [3.76, 8.22, 32.95], [4.79, 3.25, 49.28], [1.67, 4.99, 49.28], [4.87, 6.6, 49.27], [0.65, 6.6, 48.76], [0.65, 3.3, 47.65], [3.77, 4.94, 47.65], [3.77, 1.64, 46.55], [5.8, 1.64, 46.04], [5.88, 4.99, 46.03], [2.76, 3.25, 46.03], [0.6, 3.25, 42.74], [3.73, 4.99, 42.74], [0.68, 6.6, 42.74], [2.71, 6.6, 42.22], [2.71, 3.3, 41.12], [5.83, 4.94, 41.12], [5.83, 1.64, 40.01], [1.62, 1.64, 39.5], [1.69, 4.99, 39.49], [4.82, 3.25, 39.49], [2.66, 3.25, 36.21], [5.79, 4.99, 36.21], [2.74, 6.6, 36.2], [4.77, 6.6, 35.68], [4.77, 3.3, 34.58], [1.65, 4.94, 34.58], [1.64, 1.64, 33.47], [3.68, 1.64, 32.96], [3.76, 4.99, 32.95], [0.63, 3.25, 32.95]], "relaxed_positions_A": [[0.29, 6.78, 7.23], [2.65, 6.35, 6.72], [3.24, 8.27, 7.71], [5.32, 8.93, 7.21], [0.27, 3.07, 8.51], [2.36, 3.08, 7.83], [3.09, 4.98, 8.31], [5.25, 4.91, 8.41], [2.05, 9.69, 8.92], [6.17, 9.51, 9.08], [5.31, 1.48, 9.46], [3.02, 1.75, 9.53], [2.29, 5.67, 10.21], [0.01, 5.9, 10.23], [5.7, 8.1, 10.65], [3.15, 8.06, 10.66], [0.06, 2.35, 11.68], [2.58, 2.3, 11.69], [3.13, 4.49, 11.98], [5.4, 4.72, 12.05], [0.01, 8.82, 12.73], [2.28, 8.92, 12.95], [3.1, 0.94, 13.26], [5.23, 0.81, 13.41], [2.11, 5.47, 13.77], [6.22, 5.34, 13.92], [5.4, 7.29, 14.23], [3.13, 7.4, 14.45], [2.28, 1.57, 15.13], [0.01, 1.8, 15.2], [5.7, 4.0, 15.51], [3.17, 3.95, 15.56], [0.04, 8.12, 16.51], [2.58, 8.07, 16.57], [3.13, 0.34, 16.88], [5.4, 0.57, 16.95], [0.01, 4.67, 17.63], [2.28, 4.77, 17.85], [3.1, 6.73, 18.15], [5.23, 6.6, 18.3], [2.11, 1.32, 18.67], [6.22, 1.19, 18.82], [5.4, 3.14, 19.13], [3.13, 3.25, 19.35], [2.28, 7.35, 20.03], [0.01, 7.58, 20.1], [5.7, 9.78, 20.41], [3.17, 9.74, 20.46], [0.04, 3.97, 21.41], [2.58, 3.92, 21.46], [3.13, 6.12, 21.78], [5.4, 6.35, 21.85], [0.01, 0.52, 22.53], [2.28, 0.63, 22.74], [3.1, 2.58, 23.05], [5.23, 2.45, 23.2], [2.11, 7.11, 23.57], [6.22, 6.98, 23.72], [5.4, 8.93, 24.03], [3.13, 9.03, 24.25], [2.28, 3.2, 24.93], [0.01, 3.43, 25.0], [5.69, 5.62, 25.29], [3.18, 5.57, 25.3], [0.0, 9.76, 26.32], [2.56, 9.73, 26.35], [3.12, 2.02, 26.75], [5.4, 2.23, 26.74], [6.16, 6.16, 27.46], [2.19, 6.39, 27.55], [3.02, 8.32, 27.9], [5.15, 8.12, 28.06], [2.12, 2.95, 28.59], [6.2, 2.9, 28.63], [5.48, 4.8, 29.15], [3.37, 4.79, 28.52], [2.18, 8.85, 29.78], [0.11, 9.5, 29.28], [5.74, 1.5, 30.18], [3.35, 1.1, 29.83], [1.61, 8.22, 49.25], [4.74, 0.02, 49.25], [1.69, 1.64, 49.25], [3.73, 1.64, 48.73], [3.72, 8.26, 47.63], [0.6, 9.91, 47.63], [0.6, 6.6, 46.52], [2.63, 6.6, 46.01], [2.71, 0.02, 46.0], [5.83, 8.22, 46.0], [3.67, 8.22, 42.72], [0.55, 0.02, 42.72], [3.75, 1.64, 42.71], [5.79, 1.64, 42.19], [5.78, 8.26, 41.09], [2.66, 9.91, 41.09], [2.66, 6.6, 39.98], [4.69, 6.6, 39.47], [4.77, 0.02, 39.46], [1.64, 8.22, 39.46], [5.8, 8.26, 36.21], [2.67, -0.03, 36.22], [5.92, 1.64, 36.2], [1.66, 1.64, 35.7], [1.66, 8.22, 34.58], [4.77, 9.93, 34.59], [4.78, 6.6, 33.47], [0.5, 6.6, 32.94], [0.63, -0.04, 32.99], [3.77, 8.27, 32.95], [4.74, 3.25, 49.25], [1.61, 4.99, 49.25], [4.82, 6.6, 49.25], [0.6, 6.6, 48.73], [0.6, 3.3, 47.63], [3.72, 4.94, 47.63], [3.72, 1.64, 46.52], [5.75, 1.64, 46.01], [5.83, 4.99, 46.0], [2.71, 3.25, 46.0], [0.55, 3.25, 42.72], [3.67, 4.99, 42.72], [0.63, 6.6, 42.71], [2.66, 6.6, 42.19], [2.66, 3.3, 41.09], [5.78, 4.94, 41.09], [5.78, 1.64, 39.98], [1.56, 1.64, 39.47], [1.64, 4.99, 39.46], [4.77, 3.25, 39.46], [2.67, 3.31, 36.21], [5.8, 4.93, 36.21], [2.81, 6.6, 36.19], [4.79, 6.6, 35.67], [4.78, 3.28, 34.58], [1.66, 4.98, 34.57], [1.62, 1.64, 33.5], [3.59, 1.64, 32.97], [3.76, 4.94, 32.94], [0.63, 3.31, 32.96]], "largest_force_eV_per_A": 0.052}, "run_times": ["structure search with the learned potential PET-MAD and D3 (140 atoms): 301 s on 16 vCPUs (AMD EPYC).", "r²SCAN+rVV10 potentials and edges of a bulk crystal in our DFT code, 2 runs (10 to 16 atoms): 8 to 22 s each on 16 vCPUs (AMD EPYC).", "HSE06 band edges of a bulk crystal in our DFT code, 2 runs (10 to 16 atoms): 9 to 52 s each on 16 vCPUs (AMD EPYC).", "r²SCAN+rVV10 relaxation of a slab in our DFT code, 3 runs (60 to 140 atoms): 122 to 1,260 s each on 16 vCPUs (Intel Xeon).", "r²SCAN+rVV10 single point of a slab in our DFT code, 3 runs (60 to 140 atoms): 54 to 420 s each on 16 vCPUs (Intel Xeon)."]}